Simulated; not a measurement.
{"formula": "ScMg3Ir8", "space_group": "P3m1", "property": "orbital make-up of the electronic states", "method": {"name": "r²SCAN, with Löwdin's projections of the states", "program": "our DFT code", "known_error": "In our tests on 61 crystals, our DFT code and VASP agreed within 0.05 eV on a centre and 1 point on a share nine times in ten, but another choice of orbitals often changes a share by 10 to 60% of itself, and typically moves a centre by 0.1 eV, or by 0.3 for an early metal's d and 0.7 for a metal's p."}, "notes": ["Our DFT code projects the states on free atoms' orbitals, made orthogonal by Löwdin's method, and our own script averages over energy, so counts and shares are approximate.", "A shell's centre is the mean energy of the middle 80% of its filled states, over all its element's atoms, and its marks are the means around their 10% and 90% points. Its count includes its share of the bonds, so a formally empty shell has one too.", "Energies are from the Fermi level, and states are counted down to −12 eV, or −17 for Sc 3d. A shell may have gaps between its marks, so its centre is a mean and needn't be a level. Weight in a distant band can pull a mark far out, and the centre too.", "Densities of states are of both spins, and are converged to about 5%, except beside narrow peaks and in dips. Those at the Fermi level are averaged over about 0.1 eV, so beside a steep edge they take in its tail.", "The rest of the states lies in shells that aren't named, such as most elements' outer s, or in no orbital, as between the atoms. Most metals' empty p shells aren't projected on, so their neighbours' counts and shares take in part of that weight.", "The d shell of Sc is wide enough to take in part of the neighbours' states, so its weight in the filled states and at the Fermi level can be too high.", "These states are calculated without spin–orbit coupling, which would split Ir 5d."], "values": {"filled_shells": {"Sc 3d": {"electrons_per_atom": 1.8, "centre_eV": -2.65, "lower_mark_eV": -5.5, "upper_mark_eV": -0.6}, "Ir 5d": {"electrons_per_atom": 8.0, "centre_eV": -3.35, "lower_mark_eV": -5.9, "upper_mark_eV": -0.7}}, "states_at_the_fermi_level_per_eV_per_atom": 0.57, "mean_states_per_eV_per_atom_in_ranges_from_the_fermi_level": {"−1.5 to 0 eV": 0.91, "−0.3 to 0 eV": 0.82, "0 to 0.3 eV": 0.42, "0 to 1.5 eV": 0.61}, "shares_at_the_fermi_level_percent": {"Ir 5d": 82, "Sc 3d": 4, "the rest": 14}, "states_at_the_fermi_level_per_eV_per_atom_of_its_element": {"Sc 3d": 0.28, "Ir 5d": 0.7}}, "structure": {"cell": {"a": 5.168, "c": 8.433}, "sites": [["Sc", "1a", 0, 0, 0], ["Mg", "1a", 0, 0, 0.3659], ["Mg", "1b", "1/3", "2/3", 0.4942], ["Mg", "1b", "1/3", "2/3", 0.8515], ["Ir", "1c", "2/3", "1/3", 0.4236], ["Ir", "1c", "2/3", "1/3", 0.9227], ["Ir", "3d", 0.495, 0.505, 0.1744], ["Ir", "3d", 0.8381, 0.1619, 0.6751]], "relaxed_in": "r²SCAN", "starting_structure": "a guess, made by putting other elements into another crystal's structure, and relaxing or resizing it with learned potentials"}, "ground_state": {"method": "r²SCAN", "program": "our DFT code", "energy_above_hull_meV_per_atom": 0, "magnetic_order": "none"}, "notes_on_the_results": {"notes": ["Within 1.5 eV of the Fermi level the density of states, per eV and atom and averaged over about 0.1 eV, is highest (1.11) at −0.50 eV. Within 1.5 eV of the Fermi level it is lowest (0.32) at the upper end of that range."]}, "run_times": {"this_property": ["Our DFT code, r²SCAN single point with density of states (12 atoms, 320 k-points, 1,800-point k-mesh for the density of states): 41 s on 16 vCPUs (AMD EPYC)."]}}